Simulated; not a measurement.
{"property": "migration barrier, by several methods", "host": "InP", "host_structure": "zinc-blende", "defect": "interstitial C", "charge": 2, "unpaired_electrons": 0, "definition": "The highest point of the lowest path that was found on which the guest can travel without end in at least one direction, counted from the defect's lowest form (a form is a relaxed local minimum), at a fixed charge and spin. As for diffusion in equilibrium, the path needn't pass through that form, though a guest that starts there has to get out of it first. The guest may take a host atom's site while that atom stays beside it (within 3.3 Å for the lowest form, unless the path has a lower one, and about 4.7 Å on the way, or 0.3 Å more in the larger cell). It leaves out the energy to form the defect, and any trapping at others. That path is r²SCAN's, for travel in all three dimensions. A rough first look in r²SCAN tried the charges +4, +2, 0 and −2. This one was taken as the lowest of those over part of the gap. It needn't be the stable one at a given Fermi level.", "in_every_method": "The structures are r²SCAN's, in fixed supercells on the host's r²SCAN lattice, and the other methods' values are at those. A method shares the doubts of those that it builds on. There is no zero-point, thermal or spin–orbit term, and the two functionals have no added dispersion term. The values are for supercells with no spin polarisation, and a state with opposite moments on two parts of the defect can be lower. A charged cell has a uniform background, and no correction, which would nearly cancel in a barrier.", "check_against_measurements": "The measured barriers were of guests and vacancies, mostly in silicon, all under 2.1 eV, and none of a halogen. RPA+ and CCSD(T) came no nearer than r²SCAN. The search can miss a lower form or path, which no later method would mend, and a measured barrier can include trapping or be along a harder direction.", "methods": [{"method": "r²SCAN", "program": "dft", "how": "Plane-wave PAW DFT, on the host's r²SCAN lattice, with the supercell fixed and all atoms free. Forms were relaxed from many starts and joined by climbing-image elastic bands, in r²SCAN at 420 eV, in 64 sites with 2×2×2 k-points. The search then went on from its low forms and hops in 216 sites with one mean-value k-point. In all it took 131 relaxations and 86 bands in r²SCAN. r²SCAN's barrier is from single points on the deciding structures, at 520 eV with 2×2×2 k-points. Those runs were made earlier, and aren't among the times below.", "known_error": "It missed 20 measured barriers in covalent semiconductors by 0.11 eV on average (at worst 0.75 too low).", "barrier_eV": 1.17}, {"method": "HSE06", "program": "dft", "how": "r²SCAN's value, plus the change from r²SCAN to HSE06 in self-consistent single points, in 64 sites at 520 eV with 2×2×2 k-points.", "known_error": "It missed 20 measured barriers in covalent semiconductors by 0.14 eV on average (at worst 0.76 too low).", "barrier_eV": 1.33}, {"method": "RPA+ on r²SCAN's orbitals", "program": "dft", "how": "r²SCAN's value, plus the change from r²SCAN to exact exchange with random-phase correlation and a local short-range correction, evaluated once on r²SCAN's orbitals. That is for the whole cell of 64 sites at 500 eV, without the cores' correlation, at the one k-point (½, ½, 0).", "known_error": "It missed 19 measured barriers in covalent semiconductors by 0.11 eV on average (at worst 0.78 too low). Another k-point moved its change by up to 0.24 eV in a test with a small gap, and by 0.03 or less in four others.", "barrier_eV": 1.3, "each_run_with_its_scf": ["17.6 minutes on 32 vCPUs, with 20 GiB", "16.0 minutes on 32 vCPUs, with 20 GiB"]}, {"method": "RPA+ on HSE06's orbitals", "program": "dft", "how": "HSE06's value, plus the change from HSE06 to exact exchange with random-phase correlation and a local short-range correction, evaluated once on HSE06's orbitals. That is for the whole cell of 64 sites at 500 eV, without the cores' correlation, at the one k-point (½, ½, 0).", "known_error": "It missed 20 measured barriers in covalent semiconductors by 0.11 eV on average (at worst 0.77 too low). Other k-points moved its change by up to 0.05 eV in five hops in Si and Ge.", "barrier_eV": 1.32, "each_run_with_its_scf": ["44.4 minutes on 32 vCPUs, with 27 GiB", "23.4 minutes on 32 vCPUs, with 27 GiB"]}, {"method": "CCSD(T) embedded in RPA+", "program": "dft", "how": "The value in RPA+ on HSE06's orbitals, plus the change when coupled cluster with singles, doubles and perturbative triples replaces it for 44 electrons on and around 1 C, 4 P and 1 In, in the same cell and at the same k-point. It keeps about 8 to 11 virtual natural orbitals for each occupied one, with an MP2 correction for more. The rest of the crystal stays in RPA+.", "known_error": "It missed 20 measured barriers in covalent semiconductors by 0.11 eV on average (at worst 0.73 too low). A larger region or more virtual orbitals moved it by up to 0.03 eV in five simple closed-shell hops.", "barrier_eV": 1.37, "each_run_with_its_scf_and_rpa": ["47.1 minutes on 32 vCPUs, with 40 GiB", "46.7 minutes on 32 vCPUs, with 40 GiB"]}], "warnings_in_those_runs": {"correlation_precision": "With these settings, the correlated method runs partly below double precision."}, "structures": {"about": "r²SCAN's places in the smaller cell, in Å, of the atoms near the change, at the minimum and then at the saddle, where like atoms are paired by nearness. The saddle needn't lie beside the minimum, so the arrows needn't show a single hop, and an atom's periodic image may be nearer to the guest than the place that is shown. A star marks CCSD(T)'s region.", "unit_cell_ang": [[5.907, 0.0, 0.0], [0.0, 5.907, 0.0], [0.0, 0.0, 5.907]], "supercell_ang": [[0.0, 0.0, 11.814], [11.814, 0.0, 0.0], [0.0, 11.814, 0.0]], "atoms": ["C* 0.00 0.00 0.00 → -0.68 -0.22 0.67", "P* 0.91 0.93 -0.92 → 0.30 0.69 -0.31", "In* -1.28 -1.27 1.28 → -1.39 -2.07 1.38", "P* -2.70 -2.68 -0.28 → -2.89 -2.92 -0.37", "P* 0.27 -2.68 2.69 → 0.36 -2.92 2.88", "P* -2.70 0.29 2.69 → -2.38 0.31 2.37", "In -1.51 2.01 -2.01 → -1.42 2.02 -1.90", "In 1.99 2.01 1.50 → 1.89 2.01 1.41", "In 1.99 -1.48 -2.00 → 1.76 -1.19 -1.77"]}, "run_times": ["r²SCAN single point, in the DFT code, 2 runs (65 atoms): 23 to 28 s each on 16 vCPUs (AMD EPYC).", "HSE06 single point, in the DFT code, 2 runs (65 atoms): 145 to 171 s each on 16 vCPUs (AMD EPYC).", "RPA+ single point on r²SCAN's orbitals, in the DFT code, 2 runs (65 atoms): 960 to 1,057 s each on 32 vCPUs (AMD EPYC).", "RPA+ single point on HSE06's orbitals, in the DFT code, 2 runs (65 atoms): 1,402 to 2,662 s each on 32 vCPUs (AMD EPYC).", "CCSD(T) within RPA+ single point on HSE06's orbitals, in the DFT code, 2 runs (65 atoms): 2,805 to 2,829 s each on 32 vCPUs (AMD EPYC)."]}